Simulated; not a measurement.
{"series": "Ordered monolayers: R–SH → RS* + ½ H₂; bare NiAl(110); 4.33 molecules per nm²", "what_changes": "the tail", "about": "These values are gathered from the members' own records, and the series may have further members that aren't given here. A pair of members is compared in the methods that have both. The methods disagree on it if two put it in opposite orders, each by more than any stated margin, and it's otherwise too close to tell if one is within that margin. Signs are counted likewise. A percentage is null where the mean size is within the margin. Agreement between methods doesn't show that they're right.", "quantities": [{"quantity": "the energy of the equation, per molecule, in eV", "methods_and_checks": ["Plane-wave PAW DFT in VASP 6.6.1, at 0 K with no vibrations. rev-vdW-DF2 relaxed the structures, and r²SCAN+rVV10, optB88-vdW and BEEF-vdW are single points on those. These calculations missed our marks against measured monolayers, as their changes of work function are off by 69 to 87%, mostly too negative, and their energies are unchecked. A second, harder search of 55 random layers found a packing over 0.1 eV lower for 3 of them, by up to 0.3 eV (16%). It moved their changes of work function, which depend strongly on the packing, by about 0.14 eV (12%) on average, and by up to 1.6 eV."], "members": [{"member": "R = ethyl", "rev-vdW-DF2": -1.23, "r²SCAN+rVV10": -1.3, "optB88-vdW": -1.26, "BEEF-vdW": -0.88}, {"member": "R = butyl", "rev-vdW-DF2": -1.43, "r²SCAN+rVV10": -1.5, "optB88-vdW": -1.53, "BEEF-vdW": -1.01}, {"member": "R = pentafluorophenyl", "rev-vdW-DF2": -1.25, "r²SCAN+rVV10": -1.52, "optB88-vdW": -1.38, "BEEF-vdW": -0.91}, {"member": "R = phenyl", "rev-vdW-DF2": -1.41, "r²SCAN+rVV10": -1.56, "optB88-vdW": -1.46, "BEEF-vdW": -1.02}, {"member": "R = benzyl", "rev-vdW-DF2": -1.57, "r²SCAN+rVV10": -1.69, "optB88-vdW": -1.69, "BEEF-vdW": -1.18}, {"member": "R = octyl", "rev-vdW-DF2": -1.75, "r²SCAN+rVV10": -1.83, "optB88-vdW": -2.0, "BEEF-vdW": -1.21}, {"member": "R = 11-aminoundecyl", "rev-vdW-DF2": -2.1, "r²SCAN+rVV10": -2.2, "optB88-vdW": -2.41, "BEEF-vdW": -1.62}, {"member": "R = 11-hydroxyundecyl", "rev-vdW-DF2": -2.1, "r²SCAN+rVV10": -2.18, "optB88-vdW": -2.47, "BEEF-vdW": -1.48}, {"member": "R = undec-10-enyl", "rev-vdW-DF2": -1.93, "r²SCAN+rVV10": -2.01, "optB88-vdW": -2.27, "BEEF-vdW": -1.35}, {"member": "R = undecyl", "rev-vdW-DF2": -2.0, "r²SCAN+rVV10": -2.06, "optB88-vdW": -2.35, "BEEF-vdW": -1.39}, {"member": "R = 12,12,12-trifluorododecyl", "rev-vdW-DF2": -2.12, "r²SCAN+rVV10": -2.23, "optB88-vdW": -2.47, "BEEF-vdW": -1.65}, {"member": "R = biphenyl-4-yl", "rev-vdW-DF2": -1.84, "r²SCAN+rVV10": -2.0, "optB88-vdW": -2.03, "BEEF-vdW": -1.32}, {"member": "R = dodecyl", "rev-vdW-DF2": -2.07, "r²SCAN+rVV10": -2.14, "optB88-vdW": -2.46, "BEEF-vdW": -1.43}, {"member": "R = octadecyl", "rev-vdW-DF2": -2.61, "r²SCAN+rVV10": -2.69, "optB88-vdW": -3.14, "BEEF-vdW": -2.01}], "agreement": {"margin": 0.1, "all methods": {"on_each_member's_sign": {"agree": 14, "disagree": 0}, "on_each_pair's_order": {"agree": 72, "disagree": 0, "too_close_to_tell": 19}}, "r²SCAN+rVV10 against rev-vdW-DF2": {"on_each_member's_sign": {"agree": 14, "disagree": 0}, "on_each_pair's_order": {"agree": 74, "disagree": 0, "too_close_to_tell": 17}, "mean_difference": -0.107, "mean_absolute_difference_as_percent_of_the_mean_size": 5.9, "mean_absolute_difference_in_changes_between_members_as_percent_of_their_mean_size": 12.0}, "optB88-vdW against rev-vdW-DF2": {"on_each_member's_sign": {"agree": 14, "disagree": 0}, "on_each_pair's_order": {"agree": 76, "disagree": 0, "too_close_to_tell": 15}, "mean_difference": -0.251, "mean_absolute_difference_as_percent_of_the_mean_size": 13.8, "mean_absolute_difference_in_changes_between_members_as_percent_of_their_mean_size": 38.1}, "BEEF-vdW against rev-vdW-DF2": {"on_each_member's_sign": {"agree": 14, "disagree": 0}, "on_each_pair's_order": {"agree": 73, "disagree": 0, "too_close_to_tell": 18}, "mean_difference": 0.496, "mean_absolute_difference_as_percent_of_the_mean_size": 27.4, "mean_absolute_difference_in_changes_between_members_as_percent_of_their_mean_size": 27.2}}}, {"quantity": "the change of work function, in eV", "methods_and_checks": ["Plane-wave PAW DFT in VASP 6.6.1, at 0 K with no vibrations. rev-vdW-DF2 relaxed the structures, and r²SCAN+rVV10, optB88-vdW and BEEF-vdW are single points on those. These calculations missed our marks against measured monolayers, as their changes of work function are off by 69 to 87%, mostly too negative, and their energies are unchecked. A second, harder search of 55 random layers found a packing over 0.1 eV lower for 3 of them, by up to 0.3 eV (16%). It moved their changes of work function, which depend strongly on the packing, by about 0.14 eV (12%) on average, and by up to 1.6 eV."], "members": [{"member": "R = ethyl", "rev-vdW-DF2": -1.21, "r²SCAN+rVV10": -1.33, "optB88-vdW": -1.18, "BEEF-vdW": -1.11}, {"member": "R = butyl", "rev-vdW-DF2": -1.29, "r²SCAN+rVV10": -1.41, "optB88-vdW": -1.24, "BEEF-vdW": -1.2}, {"member": "R = pentafluorophenyl", "rev-vdW-DF2": 0.1, "r²SCAN+rVV10": -0.12, "optB88-vdW": 0.16, "BEEF-vdW": 0.24}, {"member": "R = phenyl", "rev-vdW-DF2": -1.55, "r²SCAN+rVV10": -1.71, "optB88-vdW": -1.52, "BEEF-vdW": -1.46}, {"member": "R = benzyl", "rev-vdW-DF2": -1.37, "r²SCAN+rVV10": -1.5, "optB88-vdW": -1.33, "BEEF-vdW": -1.28}, {"member": "R = octyl", "rev-vdW-DF2": -1.3, "r²SCAN+rVV10": -1.42, "optB88-vdW": -1.27, "BEEF-vdW": -1.21}, {"member": "R = 11-aminoundecyl", "rev-vdW-DF2": -2.49, "r²SCAN+rVV10": -2.63, "optB88-vdW": -2.43, "BEEF-vdW": -2.36}, {"member": "R = 11-hydroxyundecyl", "rev-vdW-DF2": -1.11, "r²SCAN+rVV10": -1.23, "optB88-vdW": -1.07, "BEEF-vdW": -1.01}, {"member": "R = undec-10-enyl", "rev-vdW-DF2": -0.96, "r²SCAN+rVV10": -1.07, "optB88-vdW": -0.94, "BEEF-vdW": -0.88}, {"member": "R = undecyl", "rev-vdW-DF2": -1.23, "r²SCAN+rVV10": -1.35, "optB88-vdW": -1.2, "BEEF-vdW": -1.14}, {"member": "R = 12,12,12-trifluorododecyl", "rev-vdW-DF2": -0.22, "r²SCAN+rVV10": -0.34, "optB88-vdW": -0.16, "BEEF-vdW": -0.1}, {"member": "R = biphenyl-4-yl", "rev-vdW-DF2": -1.43, "r²SCAN+rVV10": -1.58, "optB88-vdW": -1.38, "BEEF-vdW": -1.33}, {"member": "R = dodecyl", "rev-vdW-DF2": -1.3, "r²SCAN+rVV10": -1.41, "optB88-vdW": -1.26, "BEEF-vdW": -1.21}, {"member": "R = octadecyl", "rev-vdW-DF2": -1.67, "r²SCAN+rVV10": -1.79, "optB88-vdW": -1.62, "BEEF-vdW": -1.57}], "agreement": {"margin": 0.3, "all methods": {"on_each_member's_sign": {"agree": 12, "disagree": 0, "too_close_to_tell": 2}, "on_each_pair's_order": {"agree": 51, "disagree": 0, "too_close_to_tell": 40}}, "r²SCAN+rVV10 against rev-vdW-DF2": {"on_each_member's_sign": {"agree": 12, "disagree": 0, "too_close_to_tell": 2}, "on_each_pair's_order": {"agree": 52, "disagree": 0, "too_close_to_tell": 39}, "mean_difference": -0.133, "mean_absolute_difference_as_percent_of_the_mean_size": 10.8, "mean_absolute_difference_in_changes_between_members_as_percent_of_their_mean_size": 4.2}, "optB88-vdW against rev-vdW-DF2": {"on_each_member's_sign": {"agree": 12, "disagree": 0, "too_close_to_tell": 2}, "on_each_pair's_order": {"agree": 52, "disagree": 0, "too_close_to_tell": 39}, "mean_difference": 0.0421, "mean_absolute_difference_as_percent_of_the_mean_size": 3.4, "mean_absolute_difference_in_changes_between_members_as_percent_of_their_mean_size": 2.4}, "BEEF-vdW against rev-vdW-DF2": {"on_each_member's_sign": {"agree": 12, "disagree": 0, "too_close_to_tell": 2}, "on_each_pair's_order": {"agree": 53, "disagree": 0, "too_close_to_tell": 38}, "mean_difference": 0.101, "mean_absolute_difference_as_percent_of_the_mean_size": 8.2, "mean_absolute_difference_in_changes_between_members_as_percent_of_their_mean_size": 2.8}}}]}